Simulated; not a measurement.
{"formula": "Y4CuS2", "space_group": "Cmcm", "property": "Bader charges", "method": {"name": "r²SCAN, with Bader's analysis of the density", "program": "our DFT code", "known_error": "In our tests on over 100 crystals, our DFT code's and VASP's mean charges of an element differed by 0.01 e in the median, and by about 0.3 e at most, in perchlorates, where our DFT code's match a calculation with all the electrons."}, "notes": ["Sites are numbered by element in the order of the structure's list, and are given only where an element's atoms differ by 0.05 e or more.", "A Bader charge is not an oxidation state: in a salt it's usually smaller, and in an alloy it also counts how the atoms share the space.", "Our own script averages the atoms' charges, and gives any maximum of the density on a bond between two like atoms of a non-metal or metalloid to those atoms.", "Electrons between the atoms, as in an electride, count as an atom's unless the density has a maximum there."], "structure": {"cell": {"a": 3.864, "b": 12.677, "c": 13.533}, "sites": [["Y", "4a", 0, 0, 0], ["Y", "4c", 0, 0.4473, 0.25], ["Y", "8f", 0, 0.276, 0.6231], ["Cu", "4c", 0, 0.113, 0.25], ["S", "8f", 0, 0.3625, 0.0607]], "relaxed_in": "r²SCAN", "starting_structure": "a guess, made by putting other elements into another crystal's structure, and relaxing or resizing it with learned potentials"}, "values": {"mean_charges_e": {"Y": 1.46, "Cu": -2.35, "S": -1.75}, "charges_of_unlike_sites_e": {"Y1": 1.61, "Y2": 1.42, "Y3": 1.4}, "mean_basin_volumes_Å3": {"Y": 18.9, "Cu": 36.0, "S": 27.0}}, "ground_state": {"method": "r²SCAN", "program": "our DFT code", "energy_above_hull_meV_per_atom": 8, "magnetic_order": "none"}, "run_times": {"this_property": ["Our DFT code, r²SCAN single point with Bader charges (14 atoms, 324 k-points): 17 s on 16 vCPUs (AMD EPYC)."]}}